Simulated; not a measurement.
{"series": "Diffusion of Mo in place of Al, with one Al vacancy, along grain boundaries of CuAl2 (θ phase)", "what_changes": "the boundary", "about": "These values are gathered from the members' own records, and the series may have further members that aren't given here. A pair of members is compared in the methods that have both. The methods disagree on it if two put it in opposite orders, each by more than any stated margin, and it's otherwise too close to tell if one is within that margin. Signs are counted likewise. A percentage is null where the mean size is within the margin. Agreement between methods doesn't show that they're right.", "quantities": [{"quantity": "migration barrier in the easiest direction, in eV", "methods_and_checks": ["r²SCAN forms and saddles in the DFT code, from a learned potential's search, with the other methods as single points on those structures, scaled to their own lattices. They're at 0 K, with one defect in a small periodic cell. Each migration barrier counts from the lowest state in its own cell, so a boundary that binds the mover can have a higher one than the crystal and still carry more. A migration barrier leaves out the cost of forming the defect. Antisites weren't sought beside a guest, while one of the host's own defects stands for any small group that was found with that atom less or more. Too few measurements could be compared to pass or fail our migration barriers in conducting compounds. The mean error of r²SCAN was 1.56 eV for 3 loosely measured activation energies of guests in films of TiN (205% of their size, with all of ours too high). Such measurements disagree widely, and a film may have open gaps between its grains."], "members": [{"member": "(112)[1-10] symmetric tilt boundary", "note": "At the boundary its lowest form is Cu on Al and an empty site of Cu, which in r²SCAN is 1.11 eV under the lowest listed one with no antisite. For Mo in place of Al, with one Al vacancy, at the boundary: its lowest form has an atom on another element's site, and might come apart. Such forms weren't sought systematically, so other cells may have one that was missed. In r²SCAN, at the relaxations' settings, it lies 0.44 eV under the lowest relaxed form with none, from which its barriers would be that much lower. The relaxed hops of its routes don't pass that form, so its barriers assume equilibrium between the forms, and leaving it may take more. For Mo in place of Al, with one Al vacancy, at the boundary: its route along [1-10] passes a form with an atom on another element's site, and such routes weren't sought systematically. At the boundary a lone Al vacancy's lowest form has antisites in r²SCAN. Those weren't sought systematically beside the guest, so the pair may be only metastable, and its values don't compare with that vacancy's.", "r²SCAN": 1.99, "PBEsol": 2.08, "RPBE": 1.73}, {"member": "Σ5 (310)[001] symmetric tilt boundary", "r²SCAN": 2.14, "PBEsol": 1.96, "RPBE": 1.77}, {"member": "(211) twin boundary", "note": "At the boundary a lone Al vacancy's lowest form has antisites in r²SCAN. Those weren't sought systematically beside the guest, so the pair may be only metastable, and its values don't compare with that vacancy's.", "r²SCAN": 1.58, "PBEsol": 1.5, "RPBE": 1.38}], "agreement": {"margin": 0.05, "all methods": {"on_each_member's_sign": {"agree": 3, "disagree": 0}, "on_each_pair's_order": {"agree": 2, "disagree": 1}}, "PBEsol against r²SCAN": {"on_each_member's_sign": {"agree": 3, "disagree": 0}, "on_each_pair's_order": {"agree": 2, "disagree": 1}, "mean_difference": -0.0567, "mean_absolute_difference_as_percent_of_the_mean_size": 6.1, "mean_absolute_difference_in_changes_between_members_as_percent_of_their_mean_size": 48.2}, "RPBE against r²SCAN": {"on_each_member's_sign": {"agree": 3, "disagree": 0}, "on_each_pair's_order": {"agree": 2, "disagree": 0, "too_close_to_tell": 1}, "mean_difference": -0.277, "mean_absolute_difference_as_percent_of_the_mean_size": 14.5, "mean_absolute_difference_in_changes_between_members_as_percent_of_their_mean_size": 30.4}}}, {"quantity": "segregation energy of the lowest state, in eV (negative where it's bound)", "methods_and_checks": ["r²SCAN forms and saddles in the DFT code, from a learned potential's search, with the other methods as single points on those structures, scaled to their own lattices. They're at 0 K, with one defect in a small periodic cell. Each migration barrier counts from the lowest state in its own cell, so a boundary that binds the mover can have a higher one than the crystal and still carry more. A migration barrier leaves out the cost of forming the defect. Antisites weren't sought beside a guest, while one of the host's own defects stands for any small group that was found with that atom less or more. Too few measurements could be compared to pass or fail our migration barriers in conducting compounds. The mean error of r²SCAN was 1.56 eV for 3 loosely measured activation energies of guests in films of TiN (205% of their size, with all of ours too high). Such measurements disagree widely, and a film may have open gaps between its grains. "], "members": [{"member": "(112)[1-10] symmetric tilt boundary", "note": "At the boundary its lowest form is Cu on Al and an empty site of Cu, which in r²SCAN is 1.11 eV under the lowest listed one with no antisite. For Mo in place of Al, with one Al vacancy, at the boundary: its lowest form has an atom on another element's site, and might come apart. Such forms weren't sought systematically, so other cells may have one that was missed. In r²SCAN, at the relaxations' settings, it lies 0.44 eV under the lowest relaxed form with none, from which its barriers would be that much lower. The relaxed hops of its routes don't pass that form, so its barriers assume equilibrium between the forms, and leaving it may take more. For Mo in place of Al, with one Al vacancy, at the boundary: its route along [1-10] passes a form with an atom on another element's site, and such routes weren't sought systematically. At the boundary a lone Al vacancy's lowest form has antisites in r²SCAN. Those weren't sought systematically beside the guest, so the pair may be only metastable, and its values don't compare with that vacancy's.", "r²SCAN": -1.04, "PBEsol": -1.24, "RPBE": -1.09}, {"member": "Σ5 (310)[001] symmetric tilt boundary", "r²SCAN": -0.95, "PBEsol": -0.98, "RPBE": -0.96}, {"member": "(211) twin boundary", "note": "At the boundary a lone Al vacancy's lowest form has antisites in r²SCAN. Those weren't sought systematically beside the guest, so the pair may be only metastable, and its values don't compare with that vacancy's.", "r²SCAN": -0.78, "PBEsol": -0.84, "RPBE": -0.84}], "agreement": {"margin": 0.05, "all methods": {"on_each_member's_sign": {"agree": 3, "disagree": 0}, "on_each_pair's_order": {"agree": 3, "disagree": 0}}, "PBEsol against r²SCAN": {"on_each_member's_sign": {"agree": 3, "disagree": 0}, "on_each_pair's_order": {"agree": 3, "disagree": 0}, "mean_difference": -0.0967, "mean_absolute_difference_as_percent_of_the_mean_size": 10.5, "mean_absolute_difference_in_changes_between_members_as_percent_of_their_mean_size": 65.4}, "RPBE against r²SCAN": {"on_each_member's_sign": {"agree": 3, "disagree": 0}, "on_each_pair's_order": {"agree": 3, "disagree": 0}, "mean_difference": -0.04, "mean_absolute_difference_as_percent_of_the_mean_size": 4.3, "mean_absolute_difference_in_changes_between_members_as_percent_of_their_mean_size": 19.2}}}, {"quantity": "migration barrier in the easiest direction less the perfect crystal's, in eV", "methods_and_checks": ["r²SCAN forms and saddles in the DFT code, from a learned potential's search, with the other methods as single points on those structures, scaled to their own lattices. They're at 0 K, with one defect in a small periodic cell. Each migration barrier counts from the lowest state in its own cell, so a boundary that binds the mover can have a higher one than the crystal and still carry more. A migration barrier leaves out the cost of forming the defect. Antisites weren't sought beside a guest, while one of the host's own defects stands for any small group that was found with that atom less or more. Too few measurements could be compared to pass or fail our migration barriers in conducting compounds. The mean error of r²SCAN was 1.56 eV for 3 loosely measured activation energies of guests in films of TiN (205% of their size, with all of ours too high). Such measurements disagree widely, and a film may have open gaps between its grains."], "members": [{"member": "(112)[1-10] symmetric tilt boundary", "note": "At the boundary its lowest form is Cu on Al and an empty site of Cu, which in r²SCAN is 1.11 eV under the lowest listed one with no antisite. For Mo in place of Al, with one Al vacancy, at the boundary: its lowest form has an atom on another element's site, and might come apart. Such forms weren't sought systematically, so other cells may have one that was missed. In r²SCAN, at the relaxations' settings, it lies 0.44 eV under the lowest relaxed form with none, from which its barriers would be that much lower. The relaxed hops of its routes don't pass that form, so its barriers assume equilibrium between the forms, and leaving it may take more. For Mo in place of Al, with one Al vacancy, at the boundary: its route along [1-10] passes a form with an atom on another element's site, and such routes weren't sought systematically. At the boundary a lone Al vacancy's lowest form has antisites in r²SCAN. Those weren't sought systematically beside the guest, so the pair may be only metastable, and its values don't compare with that vacancy's.", "r²SCAN": 0.52, "PBEsol": 0.77, "RPBE": 0.52}, {"member": "Σ5 (310)[001] symmetric tilt boundary", "r²SCAN": 0.67, "PBEsol": 0.65, "RPBE": 0.56}, {"member": "(211) twin boundary", "note": "At the boundary a lone Al vacancy's lowest form has antisites in r²SCAN. Those weren't sought systematically beside the guest, so the pair may be only metastable, and its values don't compare with that vacancy's.", "r²SCAN": 0.11, "PBEsol": 0.2, "RPBE": 0.18}], "agreement": {"margin": 0.05, "all methods": {"on_each_member's_sign": {"agree": 3, "disagree": 0}, "on_each_pair's_order": {"agree": 2, "disagree": 1}}, "PBEsol against r²SCAN": {"on_each_member's_sign": {"agree": 3, "disagree": 0}, "on_each_pair's_order": {"agree": 2, "disagree": 1}, "mean_difference": 0.107, "mean_absolute_difference_as_percent_of_the_mean_size": 27.7, "mean_absolute_difference_in_changes_between_members_as_percent_of_their_mean_size": 48.2}, "RPBE against r²SCAN": {"on_each_member's_sign": {"agree": 3, "disagree": 0}, "on_each_pair's_order": {"agree": 2, "disagree": 0, "too_close_to_tell": 1}, "mean_difference": -0.0133, "mean_absolute_difference_as_percent_of_the_mean_size": 13.8, "mean_absolute_difference_in_changes_between_members_as_percent_of_their_mean_size": 32.1}}}, {"quantity": "activation energy of that mover's dilute flux in the easiest direction less the perfect crystal's, in eV (with the segregation energy counted)", "methods_and_checks": ["r²SCAN forms and saddles in the DFT code, from a learned potential's search, with the other methods as single points on those structures, scaled to their own lattices. They're at 0 K, with one defect in a small periodic cell. Each migration barrier counts from the lowest state in its own cell, so a boundary that binds the mover can have a higher one than the crystal and still carry more. A migration barrier leaves out the cost of forming the defect. Antisites weren't sought beside a guest, while one of the host's own defects stands for any small group that was found with that atom less or more. Too few measurements could be compared to pass or fail our migration barriers in conducting compounds. The mean error of r²SCAN was 1.56 eV for 3 loosely measured activation energies of guests in films of TiN (205% of their size, with all of ours too high). Such measurements disagree widely, and a film may have open gaps between its grains. "], "members": [{"member": "(112)[1-10] symmetric tilt boundary", "note": "At the boundary its lowest form is Cu on Al and an empty site of Cu, which in r²SCAN is 1.11 eV under the lowest listed one with no antisite. For Mo in place of Al, with one Al vacancy, at the boundary: its lowest form has an atom on another element's site, and might come apart. Such forms weren't sought systematically, so other cells may have one that was missed. In r²SCAN, at the relaxations' settings, it lies 0.44 eV under the lowest relaxed form with none, from which its barriers would be that much lower. The relaxed hops of its routes don't pass that form, so its barriers assume equilibrium between the forms, and leaving it may take more. For Mo in place of Al, with one Al vacancy, at the boundary: its route along [1-10] passes a form with an atom on another element's site, and such routes weren't sought systematically. At the boundary a lone Al vacancy's lowest form has antisites in r²SCAN. Those weren't sought systematically beside the guest, so the pair may be only metastable, and its values don't compare with that vacancy's.", "r²SCAN": -0.51, "PBEsol": -0.47, "RPBE": -0.56}, {"member": "Σ5 (310)[001] symmetric tilt boundary", "r²SCAN": -0.28, "PBEsol": -0.32, "RPBE": -0.4}, {"member": "(211) twin boundary", "note": "At the boundary a lone Al vacancy's lowest form has antisites in r²SCAN. Those weren't sought systematically beside the guest, so the pair may be only metastable, and its values don't compare with that vacancy's.", "r²SCAN": -0.67, "PBEsol": -0.64, "RPBE": -0.66}], "agreement": {"margin": 0.05, "all methods": {"on_each_member's_sign": {"agree": 3, "disagree": 0}, "on_each_pair's_order": {"agree": 3, "disagree": 0}}, "PBEsol against r²SCAN": {"on_each_member's_sign": {"agree": 3, "disagree": 0}, "on_each_pair's_order": {"agree": 3, "disagree": 0}, "mean_difference": 0.01, "mean_absolute_difference_as_percent_of_the_mean_size": 7.5, "mean_absolute_difference_in_changes_between_members_as_percent_of_their_mean_size": 20.5}, "RPBE against r²SCAN": {"on_each_member's_sign": {"agree": 3, "disagree": 0}, "on_each_pair's_order": {"agree": 3, "disagree": 0}, "mean_difference": -0.0533, "mean_absolute_difference_as_percent_of_the_mean_size": 12.3, "mean_absolute_difference_in_changes_between_members_as_percent_of_their_mean_size": 33.3}}}]}